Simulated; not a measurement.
{"formula": "BaLaAs2S6", "space_group": "P2_1/c", "property": "Bader charges", "method": {"name": "r²SCAN+rVV10, with Bader's analysis of the density", "program": "our DFT code", "known_error": "In our tests on over 100 crystals, our DFT code's and VASP's mean charges of an element differed by 0.01 e in the median, and by about 0.3 e at most, in perchlorates, where our DFT code's match a calculation with all the electrons."}, "notes": ["Sites are numbered by element in the order of the structure's list, and are given only where an element's atoms differ by 0.05 e or more.", "A Bader charge is not an oxidation state: in a salt it's usually smaller, and in an alloy it also counts how the atoms share the space.", "Our own script averages the atoms' charges, and gives any maximum of the density on a bond between two like atoms of a non-metal or metalloid to those atoms.", "The remaining notes are on the crystal's structure and ground state.", "The gap in r²SCAN+rVV10 is typically 20 to 30% too narrow, by our tests."], "structure": {"cell": {"a": 4.368, "b": 14.414, "c": 15.659, "beta": 93.63}, "sites": [["Ba", "4e", 0.2338, 0.1939, 0.1816], ["La", "4e", 0.2881, 0.1303, 0.9064], ["As", "4e", 0.3423, 0.5431, 0.8042], ["As", "4e", 0.3821, 0.6402, 0.0142], ["S", "4e", 0.1578, 0.0106, 0.0536], ["S", "4e", 0.2394, 0.1685, 0.3869], ["S", "4e", 0.2466, 0.6757, 0.7229], ["S", "4e", 0.2662, 0.7108, 0.4712], ["S", "4e", 0.2942, 0.0989, 0.5949], ["S", "4e", 0.3291, 0.5226, 0.2835]], "relaxed_in": "r²SCAN+rVV10", "starting_structure": "a guess, made by putting other elements into another crystal's structure, and relaxing or resizing it with learned potentials"}, "values": {"mean_charges_e": {"Ba": 1.5, "La": 1.92, "As": 0.9, "S": -0.87}, "charges_of_unlike_sites_e": {"S1": -0.67, "S2": -0.89, "S3": -1.03, "S4": -1.01, "S5": -0.7, "S6": -0.92}, "mean_basin_volumes_Å3": {"Ba": 25.6, "La": 20.2, "As": 19.4, "S": 26.9}}, "ground_state": {"method": "r²SCAN+rVV10", "program": "our DFT code", "energy_above_hull_meV_per_atom": 0, "magnetic_order": "none"}, "run_times": {"this_property": ["Our DFT code, r²SCAN+rVV10 single point with Bader charges (40 atoms, 40 k-points): 46 s on 16 vCPUs (AMD EPYC)."]}}